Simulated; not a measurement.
{"formula": "Nb4P3", "space_group": "Cmcm", "property": "plasma frequency and Fermi velocity", "method": {"name": "r²SCAN", "program": "The DFT code and BoltzTraP2 26.3.1", "known_error": "In our tests on 28 metals, its plasma frequencies missed the measured ones by 13% in the median and were mostly too high, most of all in the magnets Fe and FeSn, at 1.7 and 2.6 times the measured."}, "notes": ["BoltzTraP2 interpolated the bands from 4320 irreducible k-points. The sums over the Fermi surface are at 300 K, without spin–orbit coupling. The plasma frequency is Drude's, unscreened. All electrons are taken to have one mean free path λ, which isn't calculated. Correlations that make electrons heavier are left out."], "structure": {"cell": {"a": 3.449, "b": 14.185, "c": 18.37}, "sites": [["Nb", "4a", 0, 0, 0], ["Nb", "4c", 0, 0.0589, 0.25], ["Nb", "8f", 0, 0.2623, 0.1611], ["Nb", "8f", 0, 0.3317, 0.5292], ["Nb", "8f", 0, 0.4658, 0.1215], ["P", "4c", 0, 0.4177, 0.25], ["P", "4c", 0, 0.6957, 0.25], ["P", "8f", 0, 0.0977, 0.1176], ["P", "8f", 0, 0.1575, 0.5762]], "relaxed_in": "r²SCAN", "starting_structure": "a guess, made by putting other elements into another crystal's structure, and relaxing or resizing it with learned potentials"}, "values": {"plasma_frequency_eV": 2.51, "rms_fermi_velocity_1e5_m_per_s": 3.0, "resistivity_times_mean_free_path_1e-16_ohm_m2": 25.1, "lowest_plasma_frequency_eV": 2.24, "highest_plasma_frequency_eV": 2.86, "resistivity_times_mean_free_path_along_best_axis_1e-16_ohm_m2": 20.8, "resistivity_times_mean_free_path_along_worst_axis_1e-16_ohm_m2": 28.8}, "ground_state": {"method": "r²SCAN", "program": "dft", "energy_above_hull_meV_per_atom": 22, "magnetic_order": "none"}, "notes_on_the_results": {"notes": ["The plasma frequency is 2.86 eV along a, 2.39 along c and 2.24 along b, with a root mean square of 2.51. On their own k-mesh, these sums have 0.43 states per eV and atom at the Fermi level.", "The resistivity times λ is 20.8 × 10⁻¹⁶ Ω m² along a, 27.4 along c and 28.8 along b, with a harmonic mean of 25.1."]}, "run_times": {"this_property": ["r²SCAN single point with band energies, 17 runs (28 atoms, 160 k-points): from 12 s (bands at 54 k-points) to 3.5 min (bands at 320 k-points) on 16 vCPUs, summing to 34 min.", "BoltzTraP2, band interpolation and Boltzmann transport, 5 runs (28 atoms, 13 bands): from 2 s (96 irreducible k-points) to 17 s (1,569 irreducible k-points) on 4 vCPUs (AMD EPYC), summing to 29 s.", "BoltzTraP2, band interpolation and Boltzmann transport (28 atoms, 13 bands, 4,320 irreducible k-points): 58 s on 32 vCPUs (Intel Xeon).", "Together these used 9.5 vCPU-hours."]}}